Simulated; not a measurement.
{"series": "The ideal strength of D0₂₂ crystals in tension along [1 1 1]", "what_changes": "the crystal", "about": "These values are gathered from the members' own records, and the series may have further members that aren't given here. A pair of members is compared in the methods that have both. The methods disagree on it if two put it in opposite orders, each by more than any stated margin, and it's otherwise too close to tell if one is within that margin. Signs are counted likewise. A percentage is null where the mean size is within the margin. Agreement between methods doesn't show that they're right.", "quantities": [{"quantity": "the peak stress, in GPa", "methods_and_checks": ["The ideal strength is the first peak of the true stress against the engineering strain, along a path that keeps the cell's periodicity and the symmetry that the load leaves. It is an upper bound for a crystal with no defects, and real ones usually fail far below it. Each functional followed its own path in VASP 6.6.1 (a patched build). On the cases calculated so far, the main method missed its check against published measurements, most of them taken from abstracts or at second hand: the limit in tension should be at least the strength of the best whiskers, nanowires and sheets, and was 2.4 times that at the median of 31 axes. But it was over 10% below in 5, mostly fcc metals along [1 1 0], whose measurements are themselves doubtful. Over all, the order was right in 84% of the pairs whose measurements differ by over 30%."], "members": [{"member": "D0₂₂ NbAl3", "note": "In r²SCAN the path becomes unstable at about 14.3% strain and 22.7 GPa, which is 96% of its highest stress, by a soft phonon at q = (0.5, -0.5, 0). Beyond that the crystal would leave this path. It may fail there, or turn into a less symmetric form that carries more, which wasn't followed.", "r2SCAN": 23.6, "PBEsol": 22.5, "RPBE": 20.1}, {"member": "D0₂₂ TaAl3", "note": "In r²SCAN the path becomes unstable at about 13.9% strain and 21.7 GPa, which is 94% of its highest stress, by a soft phonon at q = (0.5, -0.5, 0). Beyond that the crystal would leave this path. It may fail there, or turn into a less symmetric form that carries more, which wasn't followed.", "r2SCAN": 23.1, "PBEsol": 21.8, "RPBE": 19.4}], "agreement": {"margin": 0.2, "all methods": {"on_each_member's_sign": {"agree": 2, "disagree": 0}, "on_each_pair's_order": {"agree": 1, "disagree": 0}}, "PBEsol against r2SCAN": {"on_each_member's_sign": {"agree": 2, "disagree": 0}, "on_each_pair's_order": {"agree": 1, "disagree": 0}, "mean_difference": -1.2, "mean_absolute_difference_as_percent_of_the_mean_size": 5.1, "mean_absolute_difference_in_changes_between_members_as_percent_of_their_mean_size": 40.0}, "RPBE against r2SCAN": {"on_each_member's_sign": {"agree": 2, "disagree": 0}, "on_each_pair's_order": {"agree": 1, "disagree": 0}, "mean_difference": -3.6, "mean_absolute_difference_as_percent_of_the_mean_size": 15.4, "mean_absolute_difference_in_changes_between_members_as_percent_of_their_mean_size": 40.0}}}, {"quantity": "the strain at the peak, in per cent", "methods_and_checks": ["The ideal strength is the first peak of the true stress against the engineering strain, along a path that keeps the cell's periodicity and the symmetry that the load leaves. It is an upper bound for a crystal with no defects, and real ones usually fail far below it. Each functional followed its own path in VASP 6.6.1 (a patched build). On the cases calculated so far, the main method missed its check against published measurements, most of them taken from abstracts or at second hand: the limit in tension should be at least the strength of the best whiskers, nanowires and sheets, and was 2.4 times that at the median of 31 axes. But it was over 10% below in 5, mostly fcc metals along [1 1 0], whose measurements are themselves doubtful. Over all, the order was right in 84% of the pairs whose measurements differ by over 30%."], "members": [{"member": "D0₂₂ NbAl3", "note": "In r²SCAN the path becomes unstable at about 14.3% strain and 22.7 GPa, which is 96% of its highest stress, by a soft phonon at q = (0.5, -0.5, 0). Beyond that the crystal would leave this path. It may fail there, or turn into a less symmetric form that carries more, which wasn't followed.", "r2SCAN": 20.0, "PBEsol": 20.0, "RPBE": 22.5}, {"member": "D0₂₂ TaAl3", "note": "In r²SCAN the path becomes unstable at about 13.9% strain and 21.7 GPa, which is 94% of its highest stress, by a soft phonon at q = (0.5, -0.5, 0). Beyond that the crystal would leave this path. It may fail there, or turn into a less symmetric form that carries more, which wasn't followed.", "r2SCAN": 25.0, "PBEsol": 25.0, "RPBE": 25.0}], "agreement": {"margin": 2.0, "all methods": {"on_each_member's_sign": {"agree": 2, "disagree": 0}, "on_each_pair's_order": {"agree": 1, "disagree": 0}}, "PBEsol against r2SCAN": {"on_each_member's_sign": {"agree": 2, "disagree": 0}, "on_each_pair's_order": {"agree": 1, "disagree": 0}, "mean_difference": 0.0, "mean_absolute_difference_as_percent_of_the_mean_size": 0.0, "mean_absolute_difference_in_changes_between_members_as_percent_of_their_mean_size": 0.0}, "RPBE against r2SCAN": {"on_each_member's_sign": {"agree": 2, "disagree": 0}, "on_each_pair's_order": {"agree": 1, "disagree": 0}, "mean_difference": 1.25, "mean_absolute_difference_as_percent_of_the_mean_size": 5.6, "mean_absolute_difference_in_changes_between_members_as_percent_of_their_mean_size": 50.0}}}]}